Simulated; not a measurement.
{"material": "P6₃/mcm Hf₅Si₃(0001) on Fm-3m CaF₂(111)", "family": "metals on semiconductors and insulators", "design": {"substrate": "CaF2", "film": "Hf5Si3", "fit": 1}, "method": "One abrupt interface between two stoichiometric slabs in vacuum, at 0 K, with the film strained to the substrate. Indices are on the axes of each space group's standard setting. Each crystal was relaxed beforehand in r²SCAN+rVV10 in VASP. The learned potential PET-MAD ranked its faces and endings, and with D3 chose the arrangement, and but for magnetic metals and some other magnets set the film's thinning and inner displacements and each slab's far face, which DFT holds as they are. r²SCAN+rVV10 in our DFT code (PAW, 480 eV, dipole correction) relaxed up to 6 Å on each side of the interface, and the same atoms of each slab alone, for up to three pairs of endings. The values are those of the pair with the highest work of separation less the cost of its two cuts, which is the potential's less what the bare slabs gain in DFT. Band edges are those of the unstrained bulk crystals in HSE06, plus any spin–orbit shift from r²SCAN in VASP, lined up by the atoms' potentials in each slab's middle, and followed to the interface along any field there.", "check_against_measurements": {"summary": "The barriers were compared with published measurements on 249 pairs, whatever face was measured and with a pair's two barriers related by its measured gap, and were 0.45 eV off for electrons and 0.53 for holes (root mean square), with the largest misses on wide gaps. Their differences between two substrates under one metal beat predicting none, though for electrons only narrowly without the gaps of over 5 eV, but those between two metals on one substrate didn't: they were 0.44 eV off against 0.38, though 70% of those measured at 0.2 eV or more had the right sign. The works were compared with those of 62 pairs, mostly from liquid drops on ceramics or glass and then raised by 28% (the median by which the solid metals' calculated surface energies exceed their liquids' measured surface tensions), and were 0.76 J/m² too high on average, most of all on nitrides, SiC and diamond, and their differences were worse than predicting none (1.04 against 0.54 J/m²). The dipole is unchecked. Where two metals' barriers were calculated to differ by 0.65 eV or more, the measured difference was typically a third of that, so a ranking of metals is the calculation's, and may not hold in real contacts. The 25 electron barriers that were calculated at 0.6 eV or less, with 1.5 eV or more for holes, were 0.5 eV too low on average. About a fifth of the library was added after this comparison: most of its magnets, ordered alloys and semimetals, every crystal of over 24 atoms, and those with Pr, Nd or a noble gas. Eleven electron barriers with those metals, seven of them Cr's, were then 0.77 eV off, or 0.43 without Cr on BN, which was 2.2 eV too low. Three more were stopped unfinished.", "properties": {"electron barrier": {"bar": "missed, with an error in a change of substrate of 0.63 eV, against a bar of 0.40 and 1.31 for predicting no change", "least_change_taken_as_resolved": "0.65 eV"}, "hole barrier": {"bar": "missed, with an error in a change of substrate of 0.80 eV, against a bar of 0.40 and 1.71 for predicting no change", "least_change_taken_as_resolved": "0.8 eV"}}, "failed": {"a barrier's change between two metals on one substrate": "an error of 0.44 eV, against a bar of 0.40 and 0.38 for predicting no change", "work of separation": "an error in a change of 1.04 J/m², against a bar of 0.45 and 0.54 for predicting no change"}}, "known_limit": "Against measurements of liquid metals on crystals with a gap, this method's works of separation did worse than predicting no change. They are those of ideal, clean faces, and can be many times the measured ones, above all on diamond, SiC and nitrides. Our DFT code often warns that a k-mesh, which is shifted off Γ, lacks the crystal's symmetry. For 107 bulk crystals with that warning, the HSE06 gaps were within 0.1 eV of VASP's. Its effect on the slabs is untested.", "warnings": ["Nothing tests how far the two crystals would react in time, or whether this interface could be grown. Other faces, endings or oxygen contents can give very different values."], "substrate": {"formula": "CaF2", "space_group": "Fm-3m", "lattice_lengths_A": [5.427, 5.427, 5.427], "face": "(111)", "cells_in_the_ending": 1, "outer_planes_before_relaxing": "F, Ca at 0.8 Å, F at 1.6 Å", "on_the_relaxed_bare_face": "each element's outermost atom lies at a depth of 0.0 Å for F and 0.8 Å for Ca", "hse06_gap_eV": 9.49, "r2scan_rvv10_gap_without_spin_orbit_coupling_eV": 7.94, "spin_orbit_coupling_included": false, "bare_ionisation_energy_eV": 9.65, "bare_electron_affinity_eV": 0.16}, "film": {"formula": "Hf5Si3", "space_group": "P6_3/mcm", "lattice_lengths_A": [7.846, 7.846, 5.456], "face": "(0001)", "cells_in_the_ending": 1, "outer_planes_before_relaxing": "Hf₂, Hf₃Si₃ at 1.4 Å, Hf₂ at 2.7 Å", "on_the_relaxed_bare_face": "each element's outermost atom lies at a depth of 0.0 Å for Hf and 1.2 Å for Si", "note": "The lattice lengths are the unstrained crystal's, and the bare levels the strained film's.", "bare_work_function_eV": 3.06}, "fit": "1 cell of Hf₅Si₃(0001) on 4 of CaF₂(111), with [2-1-10] along [10-1], in 51.0 Å² and 112 atoms; the film is strained by −2.2% and −2.2% in the plane and +1.1% along its normal", "values": {"electron_barrier_eV": 1.62, "hole_barrier_eV": 7.87, "work_of_separation_J_per_m2": 0.91, "shortest_distance_across_A": 2.16, "interface_dipole_eV": 1.28}, "standard_errors": {}, "definitions": {"electron_barrier_eV": "The substrate's conduction edge less the Fermi level.", "hole_barrier_eV": "The Fermi level less the substrate's valence edge.", "work_of_separation_J_per_m2": "The energy to part the interface into two relaxed slabs, with the film still strained.", "shortest_distance_across_A": "The shortest distance between an atom of the substrate and one of the film.", "interface_dipole_eV": "How far joining raises the film's levels against the substrate's, from where a common vacuum level puts them."}, "search": ["the learned potential PET-MAD, with D3's dispersion, relaxed 32 placings of 3 pairs of endings, and has a work of separation of 1.18 J/m² for this one", "CaF₂ ends, before relaxing and in one cell of its face, in F, Ca at 0.8 Å, F at 1.6 Å", "Hf₅Si₃ ends, before relaxing and in one cell of its face, in Hf₂, Hf₃Si₃ at 1.4 Å, Hf₂ at 2.7 Å"], "other_endings": ["in the same DFT with Hf₅Si₃ ending in Hf₃Si₃, Hf₂ at 1.4 Å, Hf₃Si₃ at 2.7 Å, which ranks 0.03 J/m² behind: electron barrier 2.56 eV, hole barrier 6.94 eV, dipole +1.50 eV and work of separation 0.86 J/m², with a bare work function of 4.21 eV for Hf₅Si₃ and Hf–F nearest across (its joined cell's furthest atom, of F, moved 1.08 Å)", "in the same DFT with Hf₅Si₃ ending in Hf, Hf₃Si₃ at 1.4 Å, Hf₂ at 2.7 Å (the cut goes through a plane of Hf₂, and leaves it partly filled, with Hf), which ranks 0.33 J/m² behind: electron barrier 2.22 eV, hole barrier 7.27 eV, dipole +0.70 eV and work of separation 0.71 J/m², with a bare work function of 3.08 eV for Hf₅Si₃ and Hf–F nearest across (its joined cell's furthest atom, of Ca, moved 0.58 Å)"], "bonding": "shortest distance across 2.16 Å (Hf–F, the film's atom first); contacts within 1.17 times their covalent radii and 0.7 Å of both atoms' shortest: Hf–F 7.8 per nm² at 2.16–2.35 Å, Hf–Ca 5.9 per nm² at 4.00–4.02 Å", "structure": {"cell_A": [[7.675, 0.0, 0.0], [-3.837, 6.647, 0.0], [0.0, 0.0, 44.8]], "symbols": "F Ca F F Ca F F Ca F F Ca F F Ca F F Ca F F Ca F F Ca F F Ca F F Ca F F Ca F F Ca F F Ca F F Ca F F Ca F F Ca F F Ca F F Ca F F Ca F F Ca F F Ca F F Ca F F Ca F F Ca F Hf Hf Hf Si Si Si Hf Hf Hf Hf Hf Si Si Si Hf Hf Hf Hf Hf Si Si Si Hf Hf Hf Hf Hf Si Si Si Hf Hf Hf Hf Hf Si Si Si Hf Hf", "substrate_atoms": 72, "positions_from_the_learned_potential_A": [[0.0, 0.0, 6.5], [1.92, 1.11, 7.31], [0.0, 2.22, 8.1], [1.92, 1.11, 9.64], [-0.0, 2.21, 10.43], [3.84, 6.64, 11.21], [0.0, 2.22, 12.79], [0.0, 0.0, 13.57], [1.92, 1.11, 14.35], [0.0, 0.0, 15.92], [1.92, 1.11, 16.7], [0.0, 2.22, 17.49], [1.95, 1.13, 19.13], [0.0, 2.19, 19.78], [-3.84, 6.65, 20.64], [0.01, 2.02, 22.64], [3.83, 6.64, 23.69], [2.43, 1.44, 24.15], [-1.91, 3.33, 6.5], [0.0, 4.43, 7.31], [-1.91, 5.54, 8.1], [0.0, 4.43, 9.64], [-1.92, 5.54, 10.43], [5.76, 3.32, 11.21], [-1.92, 5.54, 12.79], [-1.92, 3.32, 13.57], [0.0, 4.43, 14.35], [-1.92, 3.32, 15.92], [-0.0, 4.43, 16.7], [-1.92, 5.54, 17.49], [-0.0, 4.43, 19.08], [-1.94, 5.55, 19.78], [-1.81, 3.38, 20.73], [-2.08, 5.64, 22.63], [5.73, 3.3, 22.95], [-0.01, 4.43, 23.8], [3.84, 0.0, 6.5], [5.76, 1.11, 7.31], [3.84, 2.22, 8.1], [5.76, 1.11, 9.64], [3.83, 2.21, 10.43], [0.0, 6.64, 11.21], [3.84, 2.22, 12.79], [3.84, -0.0, 13.57], [5.76, 1.11, 14.35], [3.84, -0.0, 15.92], [5.76, 1.11, 16.7], [3.84, 2.22, 17.49], [5.73, 1.13, 19.13], [3.84, 2.22, 19.77], [-0.0, 6.53, 20.74], [3.84, 2.22, 22.06], [3.82, 0.05, 22.95], [5.24, 1.39, 24.14], [1.92, 3.33, 6.5], [3.84, 4.43, 7.31], [1.92, 5.54, 8.1], [3.84, 4.43, 9.64], [1.92, 5.54, 10.43], [1.92, 3.32, 11.21], [1.92, 5.54, 12.79], [1.92, 3.32, 13.57], [3.84, 4.43, 14.35], [1.92, 3.32, 15.92], [3.84, 4.43, 16.7], [1.92, 5.54, 17.49], [3.84, 4.39, 19.13], [1.94, 5.56, 19.78], [1.81, 3.39, 20.74], [2.07, 5.65, 22.63], [1.96, 3.33, 22.96], [3.86, 3.88, 24.13], [5.81, 0.01, 38.23], [0.94, 1.63, 38.23], [-2.9, 5.04, 38.23], [3.01, 0.01, 38.29], [2.34, 4.06, 38.29], [-1.5, 2.62, 38.3], [-0.0, 4.44, 37.12], [3.84, 2.23, 37.12], [1.93, 0.01, 35.57], [2.87, 4.98, 35.57], [-0.97, 1.68, 35.57], [4.66, 0.01, 35.63], [1.51, 2.62, 35.63], [-2.33, 4.05, 35.63], [3.84, 2.23, 34.24], [-0.0, 4.44, 34.24], [5.75, 0.01, 32.85], [0.97, 1.68, 32.85], [-2.88, 4.99, 32.85], [3.01, 0.01, 32.85], [2.33, 4.05, 32.85], [-1.5, 2.62, 32.85], [0.0, 4.44, 31.47], [3.84, 2.23, 31.47], [1.93, 0.01, 30.1], [2.87, 4.98, 30.1], [-0.97, 1.69, 30.1], [4.68, 0.01, 30.09], [1.5, 2.61, 30.09], [-2.34, 4.06, 30.09], [3.84, 2.22, 28.67], [0.01, 4.44, 28.7], [5.81, 0.0, 27.45], [0.93, 1.63, 27.44], [-2.89, 5.05, 27.44], [3.09, 0.03, 27.21], [2.31, 3.98, 27.2], [6.13, 2.67, 27.23], [-0.01, 4.44, 25.94], [3.85, 2.24, 25.77]], "relaxed_positions_A": [[0.0, 0.0, 6.5], [1.92, 1.11, 7.31], [0.0, 2.22, 8.1], [1.92, 1.11, 9.64], [-0.0, 2.21, 10.43], [3.84, 6.64, 11.21], [0.0, 2.22, 12.79], [0.0, 0.0, 13.57], [1.92, 1.11, 14.35], [0.0, 0.0, 15.92], [1.92, 1.11, 16.7], [0.0, 2.22, 17.49], [1.96, 1.14, 19.07], [-0.0, 2.18, 19.86], [-3.84, 6.65, 20.44], [-0.0, 2.0, 22.48], [3.84, 6.64, 23.86], [2.43, 1.38, 24.02], [-1.91, 3.33, 6.5], [0.0, 4.43, 7.31], [-1.91, 5.54, 8.1], [0.0, 4.43, 9.64], [-1.92, 5.54, 10.43], [5.76, 3.32, 11.21], [-1.92, 5.54, 12.79], [-1.92, 3.32, 13.57], [0.0, 4.43, 14.35], [-1.92, 3.32, 15.92], [0.0, 4.43, 16.7], [-1.92, 5.54, 17.49], [-0.0, 4.43, 19.03], [-1.95, 5.56, 19.86], [-1.82, 3.39, 20.68], [-2.11, 5.66, 22.47], [5.73, 3.33, 22.95], [-0.0, 4.44, 23.67], [3.84, 0.0, 6.5], [5.76, 1.11, 7.31], [3.84, 2.22, 8.1], [5.76, 1.11, 9.64], [3.83, 2.21, 10.43], [0.0, 6.64, 11.21], [3.84, 2.22, 12.79], [3.84, 0.0, 13.57], [5.76, 1.11, 14.35], [3.84, 0.0, 15.92], [5.76, 1.11, 16.7], [3.84, 2.22, 17.49], [5.71, 1.14, 19.07], [3.84, 2.22, 19.79], [0.0, 6.54, 20.67], [3.84, 2.22, 21.99], [3.85, 0.03, 22.94], [5.27, 1.42, 24.02], [1.92, 3.33, 6.5], [3.84, 4.43, 7.31], [1.92, 5.54, 8.1], [3.84, 4.43, 9.64], [1.92, 5.54, 10.43], [1.92, 3.32, 11.21], [1.92, 5.54, 12.79], [1.92, 3.32, 13.57], [3.84, 4.43, 14.35], [1.92, 3.32, 15.92], [3.84, 4.43, 16.7], [1.92, 5.54, 17.49], [3.84, 4.38, 19.07], [1.95, 5.55, 19.86], [1.82, 3.38, 20.68], [2.11, 5.65, 22.47], [1.92, 3.3, 22.95], [3.81, 3.88, 24.01], [5.81, 0.02, 38.15], [0.94, 1.63, 38.15], [-2.9, 5.04, 38.16], [3.01, 0.01, 38.22], [2.34, 4.06, 38.22], [-1.5, 2.62, 38.22], [-0.0, 4.44, 37.04], [3.84, 2.23, 37.04], [1.93, 0.01, 35.49], [2.87, 4.98, 35.49], [-0.97, 1.69, 35.49], [4.66, 0.01, 35.55], [1.51, 2.62, 35.55], [-2.33, 4.05, 35.55], [3.84, 2.23, 34.17], [0.0, 4.44, 34.17], [5.75, 0.01, 32.77], [0.97, 1.68, 32.77], [-2.87, 4.99, 32.77], [3.01, 0.01, 32.77], [2.33, 4.05, 32.77], [-1.5, 2.62, 32.77], [0.0, 4.44, 31.39], [3.84, 2.23, 31.39], [1.93, 0.01, 30.04], [2.88, 4.99, 30.04], [-0.96, 1.68, 30.05], [4.67, 0.02, 30.01], [1.51, 2.61, 30.01], [-2.34, 4.05, 30.0], [3.84, 2.23, 28.57], [0.0, 4.44, 28.63], [5.8, 0.0, 27.41], [0.93, 1.64, 27.4], [-2.89, 5.03, 27.4], [3.06, 0.01, 27.1], [2.3, 4.01, 27.09], [6.15, 2.66, 27.11], [-0.0, 4.44, 25.83], [3.84, 2.22, 25.68]], "largest_force_eV_per_A": 0.071}, "run_times": ["structure search with the learned potential PET-MAD and D3 (112 atoms): 270 s on 16 vCPUs (AMD EPYC).", "r²SCAN+rVV10 potentials and edges of a bulk crystal in our DFT code (3 atoms): 9 s on 16 vCPUs (Intel Xeon).", "HSE06 band edges of a bulk crystal in our DFT code (3 atoms): 5 s on 16 vCPUs (Intel Xeon).", "r²SCAN+rVV10 relaxation of a slab in our DFT code, 7 runs (40 to 112 atoms): 95 to 1,568 s each on 16 vCPUs (AMD EPYC, Intel Xeon).", "r²SCAN+rVV10 single point of a slab in our DFT code, 7 runs (40 to 112 atoms): 78 to 1,402 s each on 16 vCPUs (AMD EPYC, Intel Xeon)."]}